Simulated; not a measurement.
{"material": "amorphous Ge₂₉Ga₈As₇S₃₁.₉Te₂₄.₁", "family": "chalcogenide glasses", "design": {"Ge": 29, "As": 7, "Sb": 0, "Si": 0, "Ga": 8, "chalcogens": {"S": 57, "Te": 43}}, "nominal_atomic_percent": {"Ge": 29, "Ga": 8, "As": 7, "S": 31.92, "Te": 24.08}, "method": "One small cell of this glass, which a learned potential quenched from the melt. r²SCAN-D3 in the DFT code relaxed the atoms without spin, in a cell whose volume the potential had set, and HSE06 was run on the result. A gap lies between a cell's highest filled and lowest empty levels at Γ. The gap without tail states leaves about four orbitals per hundred atoms out of each band. The formation energy is from the elements' crystals, with no correction. The quench is many orders of magnitude faster than any real melt's, and the glass has no hydrogen or pores, so a deposited film may be denser or lighter. This composition may crystallise or unmix when it is really melted. In tests r²SCAN-D3 lowered the potential's resting cells by 20 to 75 meV/atom, so the potential's structures are approximate.", "check_against_measurements": "None of these values has been checked against measurements.", "atoms_in_the_cell": {"As": 5, "Ga": 7, "Ge": 23, "S": 25, "Te": 19}, "shows_crystalline_order": false, "formation_energy_ev_per_atom": -0.199, "r2scan_gap_ev": 0.698, "r2scan_gap_without_tail_states_ev": 1.461, "hse06_gap_ev": 1.009, "hse06_gap_without_tail_states_ev": 1.874, "relaxation": {"converged": true, "steps": 21, "energy_change_ev": -3.454, "largest_force_left_ev_per_angstrom": 0.037}, "structure_from_the_learned_potential": {"cubic_cell_side_angstrom": 13.08, "positions_angstrom": {"As": [[10.322, 2.594, 2.376], [6.538, 6.999, 10.618], [8.277, 0.149, 7.815], [0.453, 8.204, 10.502], [4.172, 6.208, 10.92]], "Ga": [[2.82, 11.533, 9.913], [10.401, 3.83, 6.608], [11.493, 5.922, 3.965], [0.066, 6.4, 7.282], [8.649, 3.866, 10.559], [1.712, 4.702, 4.346], [11.93, 1.555, 0.789]], "Ge": [[9.94, 1.076, 4.375], [3.857, 10.204, 0.098], [11.124, 1.332, 8.655], [3.12, 1.689, 7.809], [5.984, 7.279, 5.883], [6.025, 11.207, 10.481], [6.243, 10.776, 6.616], [7.676, 6.547, 12.814], [9.243, 12.985, 10.108], [12.724, 11.836, 10.043], [4.835, 3.164, 12.651], [0.957, 8.171, 4.445], [7.113, 2.405, 7.666], [3.522, 5.159, 7.658], [8.609, 7.862, 3.311], [5.805, 12.723, 8.135], [3.978, 6.021, 1.561], [8.122, 9.546, 7.691], [9.407, 12.09, 1.05], [2.844, 2.466, 2.049], [3.5, 7.729, 12.806], [10.462, 6.922, 9.905], [9.392, 10.127, 4.409]], "S": [[3.869, 3.5, 9.057], [11.039, 12.844, 12.712], [12.868, 6.177, 9.595], [12.838, 4.253, 3.325], [9.385, 5.757, 3.124], [11.426, 8.826, 10.883], [6.382, 7.455, 3.701], [0.851, 8.401, 6.649], [3.28, 3.086, 4.112], [5.173, 5.192, 6.141], [12.142, 7.984, 3.311], [2.651, 4.271, 0.65], [7.025, 5.074, 9.575], [4.622, 1.474, 1.147], [1.471, 4.629, 6.739], [5.791, 11.27, 12.735], [11.069, 6.007, 6.297], [2.619, 6.744, 3.841], [1.168, 11.441, 8.385], [3.396, 7.001, 8.944], [3.997, 0.427, 9.677], [5.228, 1.333, 6.569], [4.346, 9.853, 9.788], [7.907, 7.394, 7.019], [10.317, 3.536, 8.922]], "Te": [[1.488, 10.549, 3.501], [12.627, 3.26, 12.018], [4.06, 10.286, 2.705], [8.395, 10.023, 10.299], [6.425, 4.776, 1.265], [4.267, 9.17, 6.242], [12.028, 1.835, 6.041], [11.138, 11.689, 3.174], [0.928, 7.484, 12.966], [1.802, 11.613, 12.319], [10.45, 10.224, 6.791], [8.179, 3.33, 5.363], [8.149, 1.394, 1.68], [8.438, 8.768, 0.841], [9.973, 5.328, 12.317], [7.215, 11.627, 4.346], [0.388, 1.528, 10.035], [0.916, 0.74, 2.171], [7.577, 1.646, 11.367]]}}, "structure_relaxed_by_dft": {"cubic_cell_side_angstrom": 13.08, "positions_angstrom": {"As": [[10.193, 2.275, 2.441], [6.692, 6.701, 10.458], [8.34, 0.427, 8.425], [0.507, 8.333, 10.318], [4.298, 6.363, 10.868]], "Ga": [[2.875, 11.755, 9.962], [10.576, 3.894, 6.495], [11.41, 6.121, 3.847], [13.077, 6.588, 7.119], [8.923, 3.553, 10.238], [1.621, 5.035, 4.13], [11.854, 1.262, 0.928]], "Ge": [[9.934, 0.995, 4.676], [3.839, 10.261, 0.226], [11.392, 1.235, 8.401], [3.339, 1.723, 7.484], [5.681, 7.439, 5.762], [5.931, 10.965, 10.653], [6.102, 10.85, 6.897], [7.584, 6.438, 12.8], [10.495, 11.835, 11.049], [13.033, 12.202, 10.572], [4.67, 3.146, 12.358], [0.815, 8.527, 4.249], [7.2, 2.461, 7.513], [3.364, 5.278, 7.628], [8.461, 7.941, 3.344], [6.106, 12.514, 8.732], [4.166, 5.722, 1.693], [7.861, 9.359, 7.777], [9.276, 11.657, 1.45], [2.756, 2.609, 1.784], [3.677, 7.728, 12.847], [10.517, 7.034, 9.685], [9.272, 9.995, 4.735]], "S": [[3.566, 3.568, 8.936], [11.222, 12.117, 0.181], [12.833, 6.278, 9.421], [12.739, 4.443, 3.25], [9.279, 5.869, 3.133], [11.437, 8.885, 10.835], [6.216, 7.632, 3.596], [0.651, 8.636, 6.513], [3.387, 3.647, 3.657], [4.916, 5.354, 6.021], [11.939, 8.203, 3.262], [2.703, 4.313, 0.262], [6.962, 3.934, 9.18], [4.452, 1.488, 0.963], [1.395, 4.856, 6.515], [5.709, 11.505, 12.776], [11.052, 6.11, 6.205], [2.415, 7.101, 3.639], [1.004, 11.484, 8.715], [3.262, 7.069, 8.951], [4.227, 0.517, 9.464], [5.399, 1.724, 6.41], [4.121, 9.883, 9.988], [7.593, 7.323, 6.929], [10.731, 3.491, 8.773]], "Te": [[1.372, 10.894, 3.36], [12.305, 2.955, 12.045], [4.031, 10.617, 2.836], [7.87, 9.16, 10.458], [6.583, 4.363, 0.972], [4.068, 9.367, 6.401], [12.287, 1.964, 5.921], [10.962, 11.612, 3.565], [1.051, 7.702, 12.783], [1.991, 12.128, 12.43], [10.296, 9.853, 7.139], [8.243, 3.604, 5.449], [8.121, 1.022, 1.578], [8.333, 8.851, 0.85], [9.863, 5.314, 11.974], [7.255, 11.679, 4.742], [0.597, 1.651, 10.046], [0.838, 1.096, 2.512], [8.581, 0.999, 10.99]]}}, "run_times": ["a learned potential's quench at 0.5 K/ps in LAMMPS, 4 melts to a run, 4 runs (399 to 401 atoms): 4,737 to 4,771 s each on 4 vCPUs (Intel Xeon).", "a learned potential's quench of 6 small cells in LAMMPS (79 atoms): 258 s on 4 vCPUs (AMD EPYC).", "r²SCAN-D3 relaxation, 6 runs (79 to 80 atoms): 61 to 199 s each on 16 vCPUs (AMD EPYC, Intel Xeon).", "r²SCAN-D3 single point, 6 runs (79 to 80 atoms): 7 to 29 s each on 16 vCPUs (AMD EPYC, Intel Xeon).", "HSE06 single point, 6 runs (79 to 80 atoms): 31 to 42 s each on 16 vCPUs (AMD EPYC, Intel Xeon)."]}